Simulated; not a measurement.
{"series": "Adsorption of HBr on AlN(10-10)", "what_changes": "how the surface is ended", "about": "These values are gathered from the members' own records, and the series may have further members that aren't given here. A pair of members is compared in the methods that have both. The methods disagree on it if two put it in opposite orders, each by more than any stated margin, and it's otherwise too close to tell if one is within that margin. Signs are counted likewise. A percentage is null where the mean size is within the margin. Agreement between methods doesn't show that they're right.", "quantities": [{"quantity": "adsorption energy, in eV", "methods_and_checks": ["Plane-wave PAW DFT, with one adsorbate in a periodic slab's cell. A learned potential proposed the poses, r²SCAN+rVV10 relaxed the best, and the other functionals took its lowest structure, which they relaxed again on metals and left as it was elsewhere, so another form may be lower in them. Each value is for the lowest structure found in which the adsorbate stays whole, counted from the clean slab and the free adsorbate, and is negative for binding. A member that reacted in every start, or in effect in its lowest structure, is missing. Reactions weren't searched for and no barrier was calculated, so a member with no remark on a lower product may be only metastable too. Members can also differ in their cell, as each one's coverage shows, and unlike surfaces in their slab's thickness and in how fully they're ended."], "members": [{"member": "bare AlN(10-10)", "note": "1.1 per nm²; Br bonded to the surface's Al at 2.62 Å; the search also met a lower product of a reaction, at -3.52 eV in r²SCAN+rVV10; its class is unchecked against measurements", "r²SCAN+rVV10": -0.76, "rev-vdW-DF2": -0.69, "RPBE-D3": -0.69, "HSE06-D3": -0.83, "ωB97M-V": -0.73}, {"member": "AlN(10-10), with one F on each top Al and one H on each top N", "note": "1.1 per nm²; hydrogen-bonded; its class is unchecked against measurements", "r²SCAN+rVV10": -0.44, "rev-vdW-DF2": -0.36, "RPBE-D3": -0.4, "HSE06-D3": -0.46, "ωB97M-V": -0.43}, {"member": "AlN(10-10), with one NH₂ on each top Al and one H on each top N", "note": "1.1 per nm²; no bond to the surface; the search also met a lower product of a reaction, at -1.68 eV in r²SCAN+rVV10; its class is unchecked against measurements", "r²SCAN+rVV10": -0.24, "rev-vdW-DF2": -0.21, "RPBE-D3": -0.25, "HSE06-D3": -0.28, "ωB97M-V": -0.23}, {"member": "AlN(10-10), with one OH on each top Al and one H on each top N", "note": "1.1 per nm²; hydrogen-bonded; counted from a metastable form of the clean slab; the search also met a lower product of a reaction, at -0.94 eV in r²SCAN+rVV10; its class is unchecked against measurements", "r²SCAN+rVV10": -0.27, "rev-vdW-DF2": -0.22, "RPBE-D3": -0.24, "HSE06-D3": -0.3, "ωB97M-V": -0.27}], "agreement": {"margin": 0.05, "all methods": {"on_each_member's_sign": {"agree": 4, "disagree": 0}, "on_each_pair's_order": {"agree": 5, "disagree": 0, "too_close_to_tell": 1}}, "rev-vdW-DF2 against r²SCAN+rVV10": {"on_each_member's_sign": {"agree": 4, "disagree": 0}, "on_each_pair's_order": {"agree": 5, "disagree": 0, "too_close_to_tell": 1}, "mean_difference": 0.0575, "mean_absolute_difference_as_percent_of_the_mean_size": 13.5, "mean_absolute_difference_in_changes_between_members_as_percent_of_their_mean_size": 9.8}, "RPBE-D3 against r²SCAN+rVV10": {"on_each_member's_sign": {"agree": 4, "disagree": 0}, "on_each_pair's_order": {"agree": 5, "disagree": 0, "too_close_to_tell": 1}, "mean_difference": 0.0325, "mean_absolute_difference_as_percent_of_the_mean_size": 8.8, "mean_absolute_difference_in_changes_between_members_as_percent_of_their_mean_size": 14.5}, "HSE06-D3 against r²SCAN+rVV10": {"on_each_member's_sign": {"agree": 4, "disagree": 0}, "on_each_pair's_order": {"agree": 5, "disagree": 0, "too_close_to_tell": 1}, "mean_difference": -0.04, "mean_absolute_difference_as_percent_of_the_mean_size": 9.4, "mean_absolute_difference_in_changes_between_members_as_percent_of_their_mean_size": 9.2}, "ωB97M-V against r²SCAN+rVV10": {"on_each_member's_sign": {"agree": 4, "disagree": 0}, "on_each_pair's_order": {"agree": 5, "disagree": 0, "too_close_to_tell": 1}, "mean_difference": 0.0125, "mean_absolute_difference_as_percent_of_the_mean_size": 2.9, "mean_absolute_difference_in_changes_between_members_as_percent_of_their_mean_size": 5.2}}}]}